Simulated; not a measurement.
{"formula": "BaGaSn", "space_group": "P-6m2", "property": "Bader charges", "method": {"name": "r²SCAN, with Bader's analysis of the density", "program": "our DFT code", "known_error": "In our tests on over 100 crystals, our DFT code's and VASP's mean charges of an element differed by 0.01 e in the median, and by about 0.3 e at most, in perchlorates, where our DFT code's match a calculation with all the electrons."}, "notes": ["A Bader charge is not an oxidation state: in a salt it's usually smaller, and in an alloy it also counts how the atoms share the space.", "Our own script averages the atoms' charges, and gives any maximum of the density on a bond between two like atoms of a non-metal or metalloid to those atoms.", "Electrons between the atoms, as in an electride, count as an atom's unless the density has a maximum there.", "The values leave out spin–orbit coupling."], "caution": "The crystal's structure or ground state is in some doubt; see the notes after the results.", "values": {"mean_charges_e": {"Ba": 1.22, "Ga": -0.5, "Sn": -0.72}, "mean_basin_volumes_Å3": {"Ba": 30.4, "Ga": 28.5, "Sn": 36.6}}, "structure": {"cell": {"a": 4.616, "c": 5.173}, "sites": [["Ba", "1a", 0, 0, 0], ["Ga", "1d", "1/3", "2/3", 0.5], ["Sn", "1f", "2/3", "1/3", 0.5]], "relaxed_in": "r²SCAN", "starting_structure": "a guess, made by putting other elements into another crystal's structure, and relaxing or resizing it with learned potentials"}, "ground_state": {"method": "r²SCAN", "program": "our DFT code", "energy_above_hull_meV_per_atom": 28, "magnetic_order": "none"}, "notes_on_the_results": {"notes": ["The remaining notes are on the crystal's structure and ground state.", "The crystal lies 28 meV per atom above another structure of this formula, one built by analogy with a form of BaGaGe, in space group P6_3/mmc."]}, "run_times": {"this_property": ["Our DFT code, r²SCAN single point with Bader charges (3 atoms, 2,925 k-points): 36 s on 4 vCPUs (Intel Xeon)."]}}